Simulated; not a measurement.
{"material": "amorphous Si₅₁Mg₂₂Y₁₆Sc₁₁ oxide", "family": "silicate, aluminate and oxynitride glasses", "design": {"Al": 0, "Mg": 22, "Sr": 0, "La": 0, "Y": 16, "Sc": 11, "Ta": 0, "Ti": 0, "nitrogen": 0}, "nominal_atomic_percent": {"Si": 19.28, "Mg": 8.32, "Y": 6.05, "Sc": 4.16, "O": 62.19}, "method": "One small cell of this glass, which a learned potential quenched from the melt. r²SCAN in the DFT code relaxed the atoms without spin, in a cell whose volume the potential had set, and HSE06 was run on the result. A gap lies between a cell's highest filled and lowest empty levels at Γ, so tail and defect states count. The formation energy is from the elements' crystals and O₂ and N₂ molecules, with no correction. The quench is many orders of magnitude faster than any real melt's, and the glass has no hydrogen or pores, so a deposited film may be denser or lighter. This composition may crystallise or unmix when it is really melted.", "check_against_measurements": "None of these values has been checked against measurements.", "atoms_in_the_cell": {"Mg": 7, "O": 49, "Sc": 3, "Si": 15, "Y": 5}, "shows_crystalline_order": false, "formation_energy_ev_per_atom": -3.149, "r2scan_gap_ev": 4.645, "hse06_gap_ev": 5.724, "relaxation": {"converged": true, "steps": 6, "energy_change_ev": -0.075, "largest_force_left_ev_per_angstrom": 0.029}, "structure_from_the_learned_potential": {"cubic_cell_side_angstrom": 10.098, "positions_angstrom": {"Mg": [[0.569, 8.338, 4.355], [1.43, 1.958, 1.049], [8.549, 8.42, 9.565], [1.371, 6.601, 6.85], [5.69, 1.823, 4.028], [8.258, 5.723, 8.313], [6.554, 3.235, 8.165]], "O": [[4.359, 7.185, 9.783], [8.404, 5.005, 1.802], [2.939, 5.549, 3.005], [0.626, 8.404, 6.562], [1.565, 0.001, 4.236], [6.894, 7.381, 2.428], [0.99, 5.796, 0.819], [3.753, 2.322, 7.728], [0.095, 2.066, 5.19], [6.767, 9.619, 8.747], [6.789, 5.86, 5.461], [4.276, 1.224, 5.276], [7.079, 0.441, 3.393], [9.001, 4.621, 4.598], [6.226, 9.232, 5.968], [1.457, 4.869, 5.135], [6.089, 1.404, 7.146], [0.03, 3.375, 0.606], [8.529, 10.098, 6.951], [5.009, 9.842, 0.603], [8.733, 8.338, 4.977], [8.437, 7.654, 7.692], [0.358, 8.341, 0.118], [4.125, 5.17, 5.381], [6.573, 3.362, 4.573], [1.313, 2.573, 2.947], [0.042, 5.423, 7.752], [2.684, 3.225, 9.942], [2.509, 7.912, 1.379], [7.913, 2.479, 1.758], [3.81, 9.825, 7.358], [7.718, 0.095, 0.865], [2.678, 5.95, 8.251], [7.726, 6.729, 10.08], [9.649, 0.722, 2.767], [5.796, 5.335, 1.462], [4.42, 9.386, 3.053], [1.756, 0.937, 9.094], [5.024, 7.448, 4.528], [6.023, 1.948, 9.745], [7.821, 3.982, 9.523], [1.246, 3.165, 7.789], [2.361, 7.208, 5.089], [5.075, 4.687, 8.805], [7.911, 3.994, 6.845], [4.752, 1.889, 2.255], [2.693, 0.484, 1.289], [0.315, 7.213, 2.775], [4.991, 6.807, 7.202]], "Sc": [[1.211, 4.754, 9.237], [0.006, 3.77, 6.241], [6.89, 8.558, 4.135]], "Si": [[6.353, 0.413, 10.052], [9.12, 8.574, 6.566], [6.921, 10.049, 7.148], [8.126, 0.937, 2.265], [2.776, 5.671, 4.606], [7.24, 6.151, 1.402], [0.696, 1.363, 3.884], [8.552, 3.658, 0.803], [7.531, 4.392, 5.265], [4.435, 1.147, 6.868], [5.258, 6.311, 5.679], [4.153, 0.412, 1.917], [2.353, 2.313, 8.563], [4.307, 6.125, 8.557], [0.974, 7.369, 1.289]], "Y": [[4.851, 3.547, 0.656], [0.456, 4.775, 2.93], [3.518, 9.183, 5.106], [4.409, 7.104, 2.052], [2.716, 9.121, 9.588]]}}, "structure_relaxed_by_dft": {"cubic_cell_side_angstrom": 10.098, "positions_angstrom": {"Mg": [[0.558, 8.344, 4.351], [1.439, 1.969, 1.038], [8.553, 8.397, 9.579], [1.352, 6.582, 6.82], [5.688, 1.836, 4.034], [8.242, 5.72, 8.313], [6.57, 3.219, 8.164]], "O": [[4.329, 7.17, 9.78], [8.395, 4.998, 1.813], [2.926, 5.569, 2.995], [0.61, 8.389, 6.546], [1.566, 10.092, 4.221], [6.915, 7.379, 2.437], [1.012, 5.817, 0.823], [3.776, 2.329, 7.745], [0.089, 2.038, 5.188], [6.751, 9.597, 8.738], [6.782, 5.863, 5.447], [4.279, 1.224, 5.282], [7.078, 0.441, 3.391], [9.011, 4.617, 4.619], [6.23, 9.229, 5.959], [1.451, 4.866, 5.111], [6.104, 1.402, 7.141], [0.026, 3.382, 0.635], [8.532, 0.002, 6.96], [5.026, 9.836, 0.625], [8.713, 8.337, 4.99], [8.426, 7.644, 7.698], [0.37, 8.344, 0.124], [4.122, 5.162, 5.363], [6.578, 3.371, 4.561], [1.313, 2.556, 2.939], [0.035, 5.425, 7.761], [2.707, 3.232, 9.958], [2.504, 7.951, 1.415], [7.894, 2.475, 1.769], [3.808, 9.835, 7.366], [7.731, 0.092, 0.851], [2.681, 5.952, 8.21], [7.716, 6.718, 10.088], [9.643, 0.703, 2.753], [5.781, 5.344, 1.466], [4.424, 9.398, 3.066], [1.751, 0.965, 9.102], [5.022, 7.448, 4.523], [6.032, 1.936, 9.731], [7.797, 3.978, 9.545], [1.276, 3.195, 7.796], [2.372, 7.202, 5.082], [5.083, 4.691, 8.804], [7.9, 4.003, 6.846], [4.766, 1.89, 2.258], [2.714, 0.501, 1.293], [0.304, 7.219, 2.774], [4.989, 6.793, 7.19]], "Sc": [[1.215, 4.788, 9.213], [0.02, 3.728, 6.229], [6.895, 8.553, 4.135]], "Si": [[6.359, 0.396, 10.044], [9.108, 8.573, 6.577], [6.919, 10.045, 7.142], [8.121, 0.935, 2.264], [2.774, 5.663, 4.596], [7.229, 6.146, 1.413], [0.698, 1.352, 3.869], [8.543, 3.647, 0.816], [7.53, 4.396, 5.264], [4.443, 1.148, 6.877], [5.248, 6.302, 5.666], [4.172, 0.42, 1.926], [2.376, 2.332, 8.572], [4.305, 6.121, 8.543], [0.983, 7.381, 1.305]], "Y": [[4.861, 3.535, 0.659], [0.455, 4.795, 2.901], [3.518, 9.188, 5.117], [4.406, 7.115, 2.048], [2.683, 9.15, 9.613]]}}, "run_times": ["a learned potential's quench at 7 K/ps in LAMMPS, 4 melts to a run, 4 runs (397 to 402 atoms): 4,968 to 5,038 s each on 4 vCPUs (AMD EPYC).", "a learned potential's quench of 6 small cells in LAMMPS (79 atoms): 217 s on 4 vCPUs (AMD EPYC).", "r²SCAN relaxation, 6 runs (77 to 82 atoms): 28 to 127 s each on 16 vCPUs (AMD EPYC, Intel Xeon).", "r²SCAN single point, 6 runs (77 to 82 atoms): 6 to 12 s each on 16 vCPUs (AMD EPYC).", "HSE06 single point, 6 runs (77 to 82 atoms): 13 to 25 s each on 16 vCPUs (AMD EPYC)."]}